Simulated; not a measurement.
{"formula": "Sb4O7", "space_group": "P-1", "property": "orbital make-up of the electronic states", "method": {"name": "r²SCAN, with Löwdin's projections of the states", "program": "our DFT code", "known_error": "In our tests on 61 crystals, our DFT code and VASP agreed within 0.05 eV on a centre and 1 point on a share nine times in ten, but another choice of orbitals often changes a share by 10 to 60% of itself, and typically moves a centre by 0.1 eV, or by 0.3 for an early metal's d and 0.7 for a metal's p."}, "notes": ["Our DFT code projects the states on free atoms' orbitals, made orthogonal by Löwdin's method, and our own script averages over energy, so counts and shares are approximate.", "A shell's centre is the mean energy of the middle 80% of its filled states, over all its element's atoms, and its marks are the means around their 10% and 90% points. Its count includes its share of the bonds, so a formally empty shell has one too.", "What a shell has below the lowest energy that is counted, as in the 2s bands of N, O and F, is left out, so its count can be short.", "Energies are from the valence-band top, and states are counted down to −12 eV, or −17 for Sb 5s. A shell may have gaps between its marks, so its centre is a mean and needn't be a level. Weight in a distant band can pull a mark far out, and the centre too.", "The shares of the highest filled and the lowest empty state are means over any states that are degenerate with them. Those within 0.3 eV can differ, since a flatter band nearby can outweigh that state.", "The rest of the states lies in shells that aren't named, such as most elements' outer s, or in no orbital, as between the atoms.", "These states are calculated without spin–orbit coupling, which would split Sb 5p.", "The remaining notes are on the crystal's structure and ground state.", "The gap in r²SCAN is typically 20 to 30% too narrow, by our tests."], "caution": "The crystal's structure or ground state is in some doubt; see the notes after the results.", "values": {"filled_shells": {"Sb 5s": {"electrons_per_atom": 1.4, "centre_eV": -6.41, "lower_mark_eV": -9.7, "upper_mark_eV": -0.5}, "Sb 5p": {"electrons_per_atom": 1.4, "centre_eV": -4.04, "lower_mark_eV": -6.5, "upper_mark_eV": -0.8}, "O 2p": {"electrons_per_atom": 5.0, "centre_eV": -3.18, "lower_mark_eV": -7.0, "upper_mark_eV": -1.1}}, "shares_within_0.3_eV_of_the_valence_band_top_percent": {"O 2p": 58, "Sb 5s": 23, "Sb 5p": 16, "the rest": 3}, "shares_within_0.3_eV_of_the_conduction_band_bottom_percent": {"Sb 5p": 43, "O 2p": 21, "Sb 5s": 19, "the rest": 16}, "shares_of_the_highest_filled_state_percent": {"O 2p": 59, "Sb 5s": 24, "Sb 5p": 15, "the rest": 2}, "shares_of_the_lowest_empty_state_percent": {"Sb 5p": 48, "O 2p": 19, "Sb 5s": 16, "the rest": 17}}, "structure": {"cell": {"a": 6.633, "b": 7.424, "c": 7.396, "alpha": 68.09, "beta": 85.11, "gamma": 75.57}, "sites": [["Sb", "1a", 0, 0, 0], ["Sb", "1b", 0, 0, 0.5], ["Sb", "2i", 0.2444, 0.5354, 0.399], ["Sb", "2i", 0.2859, 0.5561, 0.8592], ["Sb", "2i", 0.4546, 0.0291, 0.2385], ["O", "2i", 0.0992, 0.712, 0.1505], ["O", "2i", 0.1133, 0.9416, 0.764], ["O", "2i", 0.2098, 0.7478, 0.5179], ["O", "2i", 0.2075, 0.1485, 0.3697], ["O", "2i", 0.2809, 0.0475, 0.0238], ["O", "2i", 0.4812, 0.3236, 0.1151], ["O", "2i", 0.4814, 0.4138, 0.7051]], "relaxed_in": "r²SCAN", "starting_structure": "a guess, made by putting other elements into another crystal's structure, and relaxing or resizing it with learned potentials"}, "ground_state": {"method": "r²SCAN", "program": "our DFT code", "energy_above_hull_meV_per_atom": 44, "magnetic_order": "none"}, "notes_on_the_results": {"notes": ["The remaining notes are on the crystal's structure and ground state.", "Learned potentials relaxed some other structures of this formula and put them higher, and DFT didn't calculate them, so one may still be lower."]}, "run_times": {"this_property": ["Our DFT code, r²SCAN single point with density of states (22 atoms, 4×4×4 k-mesh, 648-point k-mesh for the density of states): 81 s on 16 vCPUs (AMD EPYC)."]}}